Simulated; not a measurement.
{"formula": "Ba3Au4", "space_group": "Immm", "property": "Bader charges", "method": {"name": "r²SCAN, with Bader's analysis of the density", "program": "our DFT code", "known_error": "In our tests on over 100 crystals, our DFT code's and VASP's mean charges of an element differed by 0.01 e in the median, and by about 0.3 e at most, in perchlorates, where our DFT code's match a calculation with all the electrons."}, "notes": ["Sites are numbered by element in the order of the structure's list, and are given only where an element's atoms differ by 0.05 e or more.", "A Bader charge is not an oxidation state: in a salt it's usually smaller, and in an alloy it also counts how the atoms share the space.", "Our own script averages the atoms' charges, and gives any maximum of the density on a bond between two like atoms of a non-metal or metalloid to those atoms.", "Electrons between the atoms, as in an electride, count as an atom's unless the density has a maximum there.", "The values leave out spin–orbit coupling."], "structure": {"cell": {"a": 4.447, "b": 4.718, "c": 21.268}, "sites": [["Ba", "2a", 0, 0, 0], ["Ba", "4j", 0.5, 0, 0.3181], ["Au", "4i", 0, 0, 0.4344], ["Au", "4j", 0.5, 0, 0.1482]], "relaxed_in": "r²SCAN", "starting_structure": "a guess, made by putting other elements into another crystal's structure, and relaxing or resizing it with learned potentials"}, "values": {"mean_charges_e": {"Ba": 1.29, "Au": -0.97}, "charges_of_unlike_sites_e": {"Ba1": 1.38, "Ba2": 1.24, "Au1": -0.83, "Au2": -1.1}, "mean_basin_volumes_Å3": {"Ba": 29.1, "Au": 34.0}}, "ground_state": {"method": "r²SCAN", "program": "our DFT code", "energy_above_hull_meV_per_atom": 2, "magnetic_order": "none"}, "run_times": {"this_property": ["Our DFT code, r²SCAN single point with Bader charges (7 atoms, 432 k-points): 25 s on 4 vCPUs (AMD EPYC)."]}}